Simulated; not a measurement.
{"formula": "YAtCl2", "space_group": "C2/m", "property": "orbital make-up of the electronic states", "method": {"name": "r²SCAN+rVV10, with Löwdin's projections of the states", "program": "our DFT code", "known_error": "In our tests on 61 crystals, our DFT code and VASP agreed within 0.05 eV on a centre and 1 point on a share nine times in ten, but another choice of orbitals often changes a share by 10 to 60% of itself, and typically moves a centre by 0.1 eV, or by 0.3 for an early metal's d and 0.7 for a metal's p."}, "notes": ["Our DFT code projects the states on free atoms' orbitals, made orthogonal by Löwdin's method, and our own script averages over energy, so counts and shares are approximate.", "A shell's centre is the mean energy of the middle 80% of its filled states, over all its element's atoms, and its marks are the means around their 10% and 90% points. Its count includes its share of the bonds, so a formally empty shell has one too.", "Energies are from the valence-band top, and states are counted down to −17 eV. A shell may have gaps between its marks, so its centre is a mean and needn't be a level. Weight in a distant band can pull a mark far out, and the centre too.", "The shares of the highest filled and the lowest empty state are means over any states that are degenerate with them. Those within 0.3 eV can differ, since a flatter band nearby can outweigh that state.", "The rest of the states lies in shells that aren't named, such as most elements' outer s, or in no orbital, as between the atoms. Most metals' empty p shells aren't projected on, so their neighbours' counts and shares take in part of that weight.", "The d shell of Y is wide enough to take in part of the neighbours' states, so its weight in the filled states can be too high.", "These states are calculated without spin–orbit coupling, which would split At 6p.", "The remaining notes are on the crystal's structure and ground state.", "Nearly all the compounds of At from which the hull is built are copies of like elements' compounds, so a missing competing phase is likelier than usual.", "Spin–orbit coupling, left out unless a result names it, is strong in At. In our r²SCAN tests it raised four astatides' formation energies by 0.2 eV per At atom, lowered KAtF₄'s by as much, and narrowed the astatides' gaps by up to 0.9 eV.", "The gap of a halide in r²SCAN+rVV10 is typically 25 to 35% too narrow, by our tests.", "With spin–orbit coupling a gap in r²SCAN+rVV10 is usually too narrow, so it needn't be nearer the real one than the gap without."], "structure": {"cell": {"a": 6.725, "b": 13.084, "c": 6.483, "beta": 99.42}, "sites": [["Y", "4g", 0, 0.1689, 0], ["At", "4i", 0.2277, 0, 0.2833], ["Cl", "8j", 0.2157, 0.3091, 0.2328]], "relaxed_in": "r²SCAN+rVV10", "starting_structure": "a guess, made by putting other elements into another crystal's structure, with its cell estimated from like compounds, by learned potentials and a fit to DFT's volumes"}, "values": {"filled_shells": {"Y 4d": {"electrons_per_atom": 1.6, "centre_eV": null, "lower_mark_eV": null, "upper_mark_eV": -0.7}, "At 6p": {"electrons_per_atom": 5.3, "centre_eV": -0.85, "lower_mark_eV": -2.1, "upper_mark_eV": -0.1}, "Cl 3p": {"electrons_per_atom": 5.4, "centre_eV": -2.84, "lower_mark_eV": -3.7, "upper_mark_eV": -1.8}}, "shares_within_0.3_eV_of_the_valence_band_top_percent": {"At 6p": 88, "Y 4d": 6, "Cl 3p": 5, "the rest": 1}, "shares_within_0.3_eV_of_the_conduction_band_bottom_percent": {"Y 4d": 83, "Cl 3p": 6, "At 6p": 5, "the rest": 6}, "shares_of_the_highest_filled_state_percent": {"At 6p": 91, "Y 4d": 6, "Cl 3p": 2, "the rest": 1}, "shares_of_the_lowest_empty_state_percent": {"Y 4d": 82, "Cl 3p": 6, "At 6p": 5, "the rest": 7}}, "ground_state": {"method": "r²SCAN+rVV10", "program": "our DFT code", "energy_above_hull_meV_per_atom": 25, "magnetic_order": "none"}, "notes_on_the_results": {"notes": ["Part of Y 4d lies far down, among the s bands, which pull its lower mark down to −13.6 eV, and can pull its centre too, which comes out at −3.62 eV, so neither is given as a value."]}, "run_times": {"this_property": ["Our DFT code, r²SCAN+rVV10 single point with density of states (8 atoms, 100 k-points, 900-point k-mesh for the density of states): 34 s on 16 vCPUs (Intel Xeon)."]}}